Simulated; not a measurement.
{"formula": "Zr2TaMo3", "space_group": "R-3m", "property": "Bader charges", "method": {"name": "r²SCAN, with Bader's analysis of the density", "program": "our DFT code", "known_error": "In our tests on over 100 crystals, our DFT code's and VASP's mean charges of an element differed by 0.01 e in the median, and by about 0.3 e at most, in perchlorates, where our DFT code's match a calculation with all the electrons."}, "notes": ["A Bader charge is not an oxidation state: in a salt it's usually smaller, and in an alloy it also counts how the atoms share the space.", "Our own script averages the atoms' charges, and gives any maximum of the density on a bond between two like atoms of a non-metal or metalloid to those atoms.", "Electrons between the atoms, as in an electride, count as an atom's unless the density has a maximum there.", "The values leave out spin–orbit coupling."], "structure": {"cell": {"a": 5.369, "c": 13.501}, "sites": [["Zr", "6c", 0, 0, 0.3759], ["Ta", "3a", 0, 0, 0], ["Mo", "9d", 0.5, 0, 0.5]], "relaxed_in": "r²SCAN", "starting_structure": "a guess, made by putting other elements into another crystal's structure, and relaxing or resizing it with learned potentials"}, "values": {"mean_charges_e": {"Zr": 1.39, "Ta": -0.15, "Mo": -0.87}, "mean_basin_volumes_Å3": {"Zr": 15.2, "Ta": 19.5, "Mo": 20.8}}, "ground_state": {"method": "r²SCAN", "program": "our DFT code", "energy_above_hull_meV_per_atom": 0, "magnetic_order": "none"}, "run_times": {"this_property": ["Our DFT code, r²SCAN single point with Bader charges (6 atoms, 9×9×9 k-mesh): 15 s on 4 vCPUs (AMD EPYC)."]}}